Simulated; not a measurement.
{"material": "C2/m Ta₂Te₃(20-1) on I-42d AgInS₂(101)", "family": "metals on semiconductors and insulators", "design": {"substrate": "AgInS2", "film": "Ta2Te3", "fit": 1}, "method": "One abrupt interface between two stoichiometric slabs in vacuum, at 0 K, with the film strained to the substrate. Indices are on the axes of each space group's standard setting. Each crystal was relaxed beforehand in r²SCAN+rVV10 in VASP. The learned potential PET-MAD ranked its faces and endings, and with D3 chose the arrangement, and but for magnetic metals and some other magnets set the film's thinning and inner displacements and each slab's far face, which DFT holds as they are. r²SCAN+rVV10 in our DFT code (PAW, 480 eV, dipole correction) relaxed up to 6 Å on each side of the interface, and the same atoms of each slab alone, for up to three pairs of endings. The values are those of the pair with the highest work of separation less the cost of its two cuts, which is the potential's less what the bare slabs gain in DFT. Band edges are those of the unstrained bulk crystals in HSE06, plus any spin–orbit shift from r²SCAN in VASP, lined up by the atoms' potentials in each slab's middle, and followed to the interface along any field there.", "check_against_measurements": {"summary": "The barriers were compared with published measurements on 249 pairs, whatever face was measured and with a pair's two barriers related by its measured gap, and were 0.45 eV off for electrons and 0.53 for holes (root mean square), with the largest misses on wide gaps. Their differences between two substrates under one metal beat predicting none, though for electrons only narrowly without the gaps of over 5 eV, but those between two metals on one substrate didn't: they were 0.44 eV off against 0.38, though 70% of those measured at 0.2 eV or more had the right sign. The works were compared with those of 62 pairs, mostly from liquid drops on ceramics or glass and then raised by 28% (the median by which the solid metals' calculated surface energies exceed their liquids' measured surface tensions), and were 0.76 J/m² too high on average, most of all on nitrides, SiC and diamond, and their differences were worse than predicting none (1.04 against 0.54 J/m²). The dipole is unchecked. Where two metals' barriers were calculated to differ by 0.65 eV or more, the measured difference was typically a third of that, so a ranking of metals is the calculation's, and may not hold in real contacts. The 25 electron barriers that were calculated at 0.6 eV or less, with 1.5 eV or more for holes, were 0.5 eV too low on average. About a fifth of the library was added after this comparison: most of its magnets, ordered alloys and semimetals, every crystal of over 24 atoms, and those with Pr, Nd or a noble gas. Eleven electron barriers with those metals, seven of them Cr's, were then 0.77 eV off, or 0.43 without Cr on BN, which was 2.2 eV too low. Three more were stopped unfinished.", "properties": {"electron barrier": {"bar": "missed, with an error in a change of substrate of 0.63 eV, against a bar of 0.40 and 1.31 for predicting no change", "least_change_taken_as_resolved": "0.65 eV"}, "hole barrier": {"bar": "missed, with an error in a change of substrate of 0.80 eV, against a bar of 0.40 and 1.71 for predicting no change", "least_change_taken_as_resolved": "0.8 eV"}}, "failed": {"a barrier's change between two metals on one substrate": "an error of 0.44 eV, against a bar of 0.40 and 0.38 for predicting no change", "work of separation": "an error in a change of 1.04 J/m², against a bar of 0.45 and 0.54 for predicting no change"}}, "known_limit": "Against measurements of liquid metals on crystals with a gap, this method's works of separation did worse than predicting no change. They are those of ideal, clean faces, and can be many times the measured ones, above all on diamond, SiC and nitrides. Our DFT code often warns that a k-mesh, which is shifted off Γ, lacks the crystal's symmetry. For 107 bulk crystals with that warning, the HSE06 gaps were within 0.1 eV of VASP's. Its effect on the slabs is untested.", "warnings": ["Nothing tests how far the two crystals would react in time, or whether this interface could be grown. Other faces, endings or oxygen contents can give very different values."], "substrate": {"formula": "AgInS2", "space_group": "I-42d", "lattice_lengths_A": [5.877, 5.877, 11.228], "face": "(101)", "cells_in_the_ending": 1, "outer_planes_before_relaxing": "Ag, S at 0.7 Å, Ag at 1.3 Å, S at 2.0 Å", "on_the_relaxed_bare_face": "each element's outermost atom lies at a depth of 0.0 Å for S, 0.6 Å for Ag and 2.1 Å for In", "hse06_gap_eV": 1.45, "r2scan_rvv10_gap_without_spin_orbit_coupling_eV": 0.78, "spin_orbit_coupling_included": true, "bare_ionisation_energy_eV": 6.26, "bare_electron_affinity_eV": 4.8}, "film": {"formula": "Ta2Te3", "space_group": "C2/m", "lattice_lengths_A": [14.65, 3.519, 12.299], "face": "(20-1)", "cells_in_the_ending": 1, "outer_planes_before_relaxing": "Te, Te₂ at 0.8 Å, Ta at 1.9 Å, Ta at 2.3 Å", "on_the_relaxed_bare_face": "each element's outermost atom lies at a depth of 0.0 Å for Te and 1.9 Å for Ta", "note": "The lattice lengths are the unstrained crystal's, and the bare levels the strained film's.", "bare_work_function_eV": 4.85}, "fit": "2 cells of Ta₂Te₃(20-1) on 2 of AgInS₂(101), with [010] along [11-1], in 74.5 Å² and 120 atoms; the film is strained by +4.2% and −1.2% in the plane and −1.1% along its normal", "values": {"electron_barrier_eV": 0.56, "hole_barrier_eV": 0.89, "work_of_separation_J_per_m2": 0.32, "shortest_distance_across_A": 2.92, "interface_dipole_eV": -0.51}, "standard_errors": {}, "definitions": {"electron_barrier_eV": "The substrate's conduction edge less the Fermi level.", "hole_barrier_eV": "The Fermi level less the substrate's valence edge.", "work_of_separation_J_per_m2": "The energy to part the interface into two relaxed slabs, with the film still strained.", "shortest_distance_across_A": "The shortest distance between an atom of the substrate and one of the film.", "interface_dipole_eV": "How far joining raises the film's levels against the substrate's, from where a common vacuum level puts them."}, "search": ["the learned potential PET-MAD, with D3's dispersion, relaxed 32 placings of 2 pairs of endings, and has a work of separation of 0.36 J/m² for this one", "AgInS₂ ends, before relaxing and in one cell of its face, in Ag, S at 0.7 Å, Ag at 1.3 Å, S at 2.0 Å", "Ta₂Te₃ ends, before relaxing and in one cell of its face, in Te, Te₂ at 0.8 Å, Ta at 1.9 Å, Ta at 2.3 Å"], "other_endings": ["in the same DFT with AgInS₂ ending in S, In at 0.6 Å, S at 1.2 Å, In at 1.9 Å, which ranks 0.05 J/m² behind: electron barrier 0.62 eV, hole barrier 0.83 eV, dipole −0.73 eV and work of separation 0.28 J/m², with a bare ionisation energy of 6.42 eV for AgInS₂ and Te–In nearest across (its joined cell's furthest atom, of In, moved 0.82 Å)"], "bonding": "shortest distance across 2.92 Å (Te–Ag, the film's atom first); contacts within 1.17 times their covalent radii and 0.7 Å of both atoms' shortest: Te–Ag 2.7 per nm² at 2.92–3.21 Å", "structure": {"cell_A": [[-2.938, 6.336, 0.0], [-8.815, -6.336, 0.0], [0.0, 0.0, 53.76]], "symbols": "S In S In S Ag S Ag S In S In S Ag S Ag S In S In S Ag S Ag S In S In S Ag S Ag S In S In S Ag S Ag S In S In S Ag S Ag S In S In S Ag S Ag S In S In S Ag S Ag S In S In S Ag S Ag S In S In S Ag S Ag Te Te Te Ta Ta Ta Ta Te Te Te Te Te Te Ta Ta Ta Ta Te Te Te Te Te Te Ta Ta Ta Ta Te Te Te Te Te Te Ta Ta Ta Ta Te Te Te", "substrate_atoms": 80, "positions_from_the_learned_potential_A": [[-7.47, -1.5, 7.35], [-2.56, 0.31, 8.55], [-1.46, 2.44, 8.25], [-2.93, 4.23, 9.06], [-10.44, -0.1, 9.86], [-9.02, -4.38, 10.37], [-7.25, -2.66, 11.08], [-8.8, -0.75, 11.7], [-1.47, 1.24, 12.45], [-2.94, 3.13, 13.05], [-10.34, -1.28, 13.7], [-8.82, -5.69, 14.35], [-4.41, 2.54, 14.95], [-8.82, -1.84, 15.65], [-1.41, 0.09, 16.3], [-2.94, 2.01, 16.95], [-10.28, -2.37, 17.66], [-2.94, 5.86, 18.26], [-4.47, 1.45, 18.91], [-8.82, -2.96, 19.56], [-7.35, -1.07, 20.15], [-2.94, 0.89, 20.86], [-1.41, 2.81, 21.51], [-2.94, 4.74, 22.16], [-4.41, 0.35, 22.86], [-8.82, -4.09, 23.46], [-7.41, -2.16, 24.11], [-8.82, -0.24, 24.76], [-1.47, 1.66, 25.36], [-2.94, 3.61, 26.07], [-10.22, -0.8, 26.72], [-8.85, -5.25, 27.38], [-4.42, 3.11, 28.05], [-8.85, -1.39, 28.67], [-1.52, 0.56, 29.37], [-3.0, 2.49, 29.98], [-10.45, -1.81, 30.53], [-5.64, 0.45, 30.76], [-4.04, 1.74, 32.02], [-8.8, -3.04, 31.76], [-4.53, 4.84, 7.35], [-8.44, 0.31, 8.55], [-7.34, 2.44, 8.25], [-5.87, -2.1, 9.06], [-4.57, -0.1, 9.86], [-6.08, 1.95, 10.37], [-4.31, 3.68, 11.08], [-2.92, -0.75, 11.7], [-7.35, 1.24, 12.45], [-5.88, -3.2, 13.05], [-4.47, -1.28, 13.7], [-5.88, 0.65, 14.35], [-7.35, -3.79, 14.95], [-2.94, -1.84, 15.65], [-7.29, 0.09, 16.3], [-8.82, 2.01, 16.95], [-4.41, -2.37, 17.66], [-5.88, -0.48, 18.26], [-7.41, -4.89, 18.91], [-5.88, 3.37, 19.56], [-4.41, 5.27, 20.15], [-8.82, 0.89, 20.86], [-7.29, 2.81, 21.51], [-5.88, -1.6, 22.16], [-10.28, 0.35, 22.86], [-5.88, 2.25, 23.46], [-4.47, 4.17, 24.11], [-2.94, -0.24, 24.76], [-7.35, 1.66, 25.36], [-5.88, -2.73, 26.07], [-4.35, -0.8, 26.72], [-5.85, 1.13, 27.36], [-7.38, -3.26, 28.06], [-2.95, -1.35, 28.69], [-7.5, 0.59, 29.22], [-5.97, -3.84, 30.01], [-4.48, -1.9, 30.57], [-8.76, -5.97, 31.34], [-6.93, -4.44, 32.14], [-5.9, 3.29, 32.1], [-6.16, -4.18, 46.41], [-3.89, -1.09, 45.67], [-1.45, 2.09, 45.55], [-7.84, -3.04, 44.52], [-7.65, 2.92, 44.13], [-3.46, 1.06, 43.78], [-9.13, -5.64, 43.43], [-6.73, -4.45, 42.4], [-4.28, -1.27, 42.24], [-1.97, 1.84, 41.54], [-6.53, -2.46, 39.13], [-4.25, 0.62, 38.42], [-0.34, 0.64, 38.25], [-6.72, -4.5, 37.22], [-5.08, -1.71, 36.87], [-2.36, -0.33, 36.49], [-9.48, -3.93, 36.13], [-7.07, -2.71, 35.12], [-6.08, 3.63, 34.97], [-0.88, 0.37, 34.2], [-7.63, -1.01, 46.41], [-5.36, 2.08, 45.67], [-2.92, 5.25, 45.55], [-9.31, 0.13, 44.52], [-6.18, -0.25, 44.13], [-4.93, 4.23, 43.78], [-10.6, -2.47, 43.43], [-8.2, -1.28, 42.4], [-5.75, 1.9, 42.24], [-3.44, 5.0, 41.54], [-8.0, 0.7, 39.13], [-5.67, 3.81, 38.37], [-1.8, 3.81, 38.23], [-8.19, -1.31, 37.24], [-6.54, 1.45, 36.86], [-3.78, 2.71, 36.49], [-10.94, -0.73, 36.14], [-8.55, 0.44, 35.09], [-4.68, 0.41, 34.98], [-2.3, 3.58, 34.24]], "relaxed_positions_A": [[-7.47, -1.5, 7.35], [-2.56, 0.31, 8.55], [-1.46, 2.44, 8.25], [-2.93, 4.23, 9.06], [-10.44, -0.1, 9.86], [-9.02, -4.38, 10.37], [-7.25, -2.66, 11.08], [-8.8, -0.75, 11.7], [-1.47, 1.24, 12.45], [-2.94, 3.13, 13.05], [-10.34, -1.28, 13.7], [-8.82, -5.69, 14.35], [-4.41, 2.54, 14.95], [-8.82, -1.84, 15.65], [-1.41, 0.09, 16.3], [-2.94, 2.01, 16.95], [-10.28, -2.37, 17.66], [-2.94, 5.86, 18.26], [-4.47, 1.45, 18.91], [-8.82, -2.96, 19.56], [-7.35, -1.07, 20.15], [-2.94, 0.89, 20.86], [-1.41, 2.81, 21.51], [-2.94, 4.74, 22.16], [-4.41, 0.35, 22.86], [-8.82, -4.09, 23.46], [-7.41, -2.16, 24.11], [-8.82, -0.24, 24.76], [-1.47, 1.66, 25.36], [-2.94, 3.61, 26.07], [-10.22, -0.8, 26.72], [-8.81, -5.21, 27.37], [-4.43, 3.1, 28.05], [-8.86, -1.39, 28.67], [-1.53, 0.58, 29.32], [-3.01, 2.48, 29.98], [-10.44, -1.83, 30.54], [-5.67, 0.43, 30.79], [-4.03, 1.7, 32.02], [-8.8, -3.06, 31.75], [-4.53, 4.84, 7.35], [-8.44, 0.31, 8.55], [-7.34, 2.44, 8.25], [-5.87, -2.1, 9.06], [-4.57, -0.1, 9.86], [-6.08, 1.95, 10.37], [-4.31, 3.68, 11.08], [-2.92, -0.75, 11.7], [-7.35, 1.24, 12.45], [-5.88, -3.2, 13.05], [-4.47, -1.28, 13.7], [-5.88, 0.65, 14.35], [-7.35, -3.79, 14.95], [-2.94, -1.84, 15.65], [-7.29, 0.09, 16.3], [-8.82, 2.01, 16.95], [-4.41, -2.37, 17.66], [-5.88, -0.48, 18.26], [-7.41, -4.89, 18.91], [-5.88, 3.37, 19.56], [-4.41, 5.27, 20.15], [-8.82, 0.89, 20.86], [-7.29, 2.81, 21.51], [-5.88, -1.6, 22.16], [-10.28, 0.35, 22.86], [-5.88, 2.25, 23.46], [-4.47, 4.17, 24.11], [-2.94, -0.24, 24.76], [-7.35, 1.66, 25.36], [-5.88, -2.73, 26.07], [-4.35, -0.8, 26.72], [-5.85, 1.13, 27.36], [-7.35, -3.25, 28.08], [-2.95, -1.36, 28.69], [-7.5, 0.59, 29.22], [-5.94, -3.83, 30.03], [-4.45, -1.9, 30.6], [-8.73, -5.95, 31.22], [-6.94, -4.48, 32.13], [-5.89, 3.27, 32.14], [-6.2, -4.21, 46.41], [-3.93, -1.12, 45.67], [-1.48, 2.06, 45.55], [-7.88, -3.07, 44.52], [-7.69, 2.89, 44.12], [-3.49, 1.03, 43.78], [-9.17, -5.67, 43.43], [-6.77, -4.47, 42.4], [-4.32, -1.29, 42.24], [-2.01, 1.81, 41.53], [-6.57, -2.49, 39.13], [-4.27, 0.6, 38.43], [-0.36, 0.61, 38.31], [-6.74, -4.51, 37.19], [-5.09, -1.74, 36.9], [-2.33, -0.35, 36.56], [-9.46, -3.93, 36.21], [-7.03, -2.69, 35.11], [-6.06, 3.62, 35.03], [-0.85, 0.36, 34.29], [-7.67, -1.04, 46.41], [-5.4, 2.05, 45.67], [-2.95, 5.23, 45.55], [-9.35, 0.1, 44.52], [-6.22, -0.28, 44.12], [-4.96, 4.2, 43.78], [-10.64, -2.5, 43.43], [-8.24, -1.31, 42.4], [-5.78, 1.87, 42.24], [-3.48, 4.98, 41.53], [-8.04, 0.67, 39.13], [-5.71, 3.78, 38.4], [-1.82, 3.78, 38.3], [-8.21, -1.33, 37.22], [-6.56, 1.43, 36.89], [-3.76, 2.75, 36.55], [-10.91, -0.74, 36.21], [-8.5, 0.45, 35.09], [-4.63, 0.42, 35.05], [-2.29, 3.57, 34.31]], "largest_force_eV_per_A": 0.063}, "run_times": ["structure search with the learned potential PET-MAD and D3 (120 atoms): 166 s on 16 vCPUs (AMD EPYC).", "r²SCAN+rVV10 potentials and edges of a bulk crystal in our DFT code (8 atoms): 7 s on 16 vCPUs (AMD EPYC).", "HSE06 band edges of a bulk crystal in our DFT code (8 atoms): 20 s on 16 vCPUs (AMD EPYC).", "r²SCAN+rVV10 relaxation of a slab in our DFT code, 5 runs (40 to 120 atoms): 32 to 415 s each on 16 vCPUs (AMD EPYC, Intel Xeon).", "r²SCAN+rVV10 single point of a slab in our DFT code, 2 runs (120 atoms): 316 to 321 s each on 60 vCPUs (Intel Xeon).", "r²SCAN+rVV10 single point of a slab in our DFT code, 3 runs (40 to 80 atoms): 75 to 163 s each on 16 vCPUs (AMD EPYC, Intel Xeon)."]}